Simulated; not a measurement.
{"formula": "AgTeO4", "space_group": "P2_1/c", "property": "altermagnetism and spin splitting", "method": {"name": "r²SCAN", "program": "dft", "known_error": "Its classing of a given order agreed with a second analysis for all 137 antiferromagnets in our tests, so it is as sure as the calculated order and structure."}, "notes": ["These values belong to the calculated collinear order, which may well not be the real one, and another order would have others.", "In the calculated order, spins are opposed in all of the Ag–Ag pairs at 3.62 Å and in none at 4.83 Å. The real crystal's pattern can be another.", "The values leave out spin–orbit coupling.", "The remaining notes are on the crystal's structure and ground state.", "r²SCAN can choose the wrong magnetic order, or give one to a crystal that really has none."], "caution": "The crystal's structure or ground state is in some doubt; see the notes after the results.", "values": {"is_altermagnet": false, "largest_spin_moment_within_a_sphere_μB": 0.37, "best_other_order_less_best_altermagnet_meV_per_magnetic_atom": -1.3}, "structure": {"cell": {"a": 5.679, "b": 4.829, "c": 5.393, "beta": 105.21}, "sites": [["Ag", "2a", 0, 0, 0], ["Te", "2d", 0.5, 0, 0.5], ["O", "4e", 0.1785, 0.1429, 0.3744], ["O", "4e", 0.3863, 0.6896, 0.2687]], "relaxed_in": "r²SCAN", "starting_structure": "a guess, made by putting other elements into another crystal's structure, and relaxing or resizing it with learned potentials"}, "ground_state": {"method": "r²SCAN", "program": "dft", "energy_above_hull_meV_per_atom": 0, "magnetic_order": "antiferromagnetic"}, "notes_on_the_results": {"notes": ["It isn't an altermagnet, since a translation takes one spin's atoms to the other's, which makes the two spins' bands the same at every k-point. Of the orders that were searched, the best altermagnet lies 1.3 meV per Ag higher. That compares the best order of each sort on the structure and k-points of the search's rougher runs, and so leaves out what each gains by relaxing.", "The remaining notes are on the crystal's structure and ground state.", "Learned potentials relaxed some other structures of this formula and put them higher, and DFT didn't calculate them, so one may still be lower.", "Without a U, the gap in r²SCAN of a compound with moments on an open d shell can be several times too narrow."]}}